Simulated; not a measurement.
{"series": "Adsorption of the fluoromethanes on fluorinated α-Al₂O₃(0001), with 15.3 bridging F per nm²", "what_changes": "the number of F", "about": "These values are gathered from the members' own records, and the series may have further members that aren't given here. A pair of members is compared in the methods that have both. The methods disagree on it if two put it in opposite orders, each by more than any stated margin, and it's otherwise too close to tell if one is within that margin. Signs are counted likewise. A percentage is null where the mean size is within the margin. Agreement between methods doesn't show that they're right.", "quantities": [{"quantity": "adsorption energy, in eV", "methods_and_checks": ["Plane-wave PAW DFT, with one adsorbate in a periodic slab's cell. A learned potential proposed the poses, r²SCAN+rVV10 relaxed the best, and the other functionals took its lowest structure, which they relaxed again on metals and left as it was elsewhere, so another form may be lower in them. Each value is for the lowest structure found in which the adsorbate stays whole, counted from the clean slab and the free adsorbate, and is negative for binding. A member that reacted in every start, or in effect in its lowest structure, is missing. Reactions weren't searched for and no barrier was calculated, so a member with no remark on a lower product may be only metastable too. Members can also differ in their cell, as each one's coverage shows, and unlike surfaces in their slab's thickness and in how fully they're ended."], "members": [{"member": "CH4", "note": "0.7 per nm²; no bond to the surface; its class is unchecked against measurements", "r²SCAN+rVV10": -0.11, "rev-vdW-DF2": -0.1, "RPBE-D3": -0.13, "HSE06-D3": -0.14, "ωB97M-V": -0.12}, {"member": "CH3F", "note": "0.7 per nm²; no bond to the surface; its class is unchecked against measurements", "r²SCAN+rVV10": -0.21, "rev-vdW-DF2": -0.15, "RPBE-D3": -0.15, "HSE06-D3": -0.18, "ωB97M-V": -0.2}, {"member": "CH2F2", "note": "0.7 per nm²; no bond to the surface; its class is unchecked against measurements", "r²SCAN+rVV10": -0.21, "rev-vdW-DF2": -0.15, "RPBE-D3": -0.14, "HSE06-D3": -0.17, "ωB97M-V": -0.2}, {"member": "CHF3", "note": "0.7 per nm²; no bond to the surface; its class is unchecked against measurements", "r²SCAN+rVV10": -0.21, "rev-vdW-DF2": -0.16, "RPBE-D3": -0.16, "HSE06-D3": -0.19, "ωB97M-V": -0.21}, {"member": "CF4", "note": "0.7 per nm²; no bond to the surface; its class is unchecked against measurements", "r²SCAN+rVV10": -0.21, "rev-vdW-DF2": -0.14, "RPBE-D3": -0.11, "HSE06-D3": -0.15, "ωB97M-V": -0.19}], "agreement": {"margin": 0.05, "all methods": {"on_each_member's_sign": {"agree": 5, "disagree": 0}, "on_each_pair's_order": {"agree": 0, "disagree": 0, "too_close_to_tell": 10}}, "rev-vdW-DF2 against r²SCAN+rVV10": {"on_each_member's_sign": {"agree": 5, "disagree": 0}, "on_each_pair's_order": {"agree": 1, "disagree": 0, "too_close_to_tell": 9}, "mean_difference": 0.05, "mean_absolute_difference_as_percent_of_the_mean_size": 26.3, "mean_absolute_difference_in_changes_between_members_as_percent_of_their_mean_size": null}, "RPBE-D3 against r²SCAN+rVV10": {"on_each_member's_sign": {"agree": 5, "disagree": 0}, "on_each_pair's_order": {"agree": 0, "disagree": 0, "too_close_to_tell": 10}, "mean_difference": 0.052, "mean_absolute_difference_as_percent_of_the_mean_size": 31.6, "mean_absolute_difference_in_changes_between_members_as_percent_of_their_mean_size": null}, "HSE06-D3 against r²SCAN+rVV10": {"on_each_member's_sign": {"agree": 5, "disagree": 0}, "on_each_pair's_order": {"agree": 0, "disagree": 0, "too_close_to_tell": 10}, "mean_difference": 0.024, "mean_absolute_difference_as_percent_of_the_mean_size": 18.9, "mean_absolute_difference_in_changes_between_members_as_percent_of_their_mean_size": null}, "ωB97M-V against r²SCAN+rVV10": {"on_each_member's_sign": {"agree": 5, "disagree": 0}, "on_each_pair's_order": {"agree": 4, "disagree": 0, "too_close_to_tell": 6}, "mean_difference": 0.006, "mean_absolute_difference_as_percent_of_the_mean_size": 5.3, "mean_absolute_difference_in_changes_between_members_as_percent_of_their_mean_size": null}}}]}